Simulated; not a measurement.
{"formula": "LaMo2O7F", "space_group": "P2/c", "property": "infrared spectrum", "method": {"name": "r²SCAN, from the harmonic vibrations at Γ and the Born charges", "program": "dft", "known_error": "In our tests of r²SCAN on 200 measured infrared and Raman lines of 41 crystals, half of the frequencies were within 1.6% and nine in ten within 7%, soft ones worst, but no intensity was compared with a measurement."}, "notes": ["By symmetry, the optical modes are 15Ag + 18Bg, seen in Raman spectra alone; and 14Au + 16Bu, seen in infrared spectra alone.", "Only a few kinds of bond are examined in naming a mode's motion, so it may also stretch others.", "The lines are at their harmonic, transverse frequencies. Stability away from Γ wasn't calculated. Intensities are areas, averaged over directions and for a mole of the formula as it's written. A relative one has the largest as 100, and is null where symmetry forbids the line. Brackets give the direction of the field that is absorbed. Only the main shares of the kinetic energy are given.", "The remaining notes are on the crystal's structure and ground state.", "In a wide-gap oxide of Ti, V, Nb, Ta, Mo or W, the gap in r²SCAN is typically 0 to 15% below the measured edge of absorption, by our tests."], "values": {"infrared_active_lines": 30, "strongest_line_cm-1": 527, "its_intensity_km_per_mol": 3989, "total_intensity_km_per_mol": 10822, "highest_polar_longitudinal_frequency_cm-1": 1001, "lines": [{"frequency_cm-1": 34, "symmetry": "Bg", "relative_intensity": null, "raman_active": true, "kinetic_energy": "La 87%"}, {"frequency_cm-1": 48, "symmetry": "Bu (⊥ b)", "relative_intensity": 0, "raman_active": false, "kinetic_energy": "La 58%, Mo 22%"}, {"frequency_cm-1": 51, "symmetry": "Bu (⊥ b)", "relative_intensity": 0, "raman_active": false, "kinetic_energy": "F 93%"}, {"frequency_cm-1": 57, "symmetry": "Bg", "relative_intensity": null, "raman_active": true, "kinetic_energy": "F 94%"}, {"frequency_cm-1": 58, "symmetry": "Au (∥ b)", "relative_intensity": 1, "raman_active": false, "kinetic_energy": "F 69%, Mo 19%"}, {"frequency_cm-1": 58, "symmetry": "Ag", "relative_intensity": null, "raman_active": true, "kinetic_energy": "F 99%"}, {"frequency_cm-1": 63, "symmetry": "Au (∥ b)", "relative_intensity": 0, "raman_active": false, "kinetic_energy": "Mo 44%, O 29%, F 26%", "motion": "turns Mo₂O₇ groups"}, {"frequency_cm-1": 71, "symmetry": "Bg", "relative_intensity": null, "raman_active": true, "kinetic_energy": "Mo 55%, O 38%", "motion": "shifts Mo₂O₇ groups"}, {"frequency_cm-1": 75, "symmetry": "Ag", "relative_intensity": null, "raman_active": true, "kinetic_energy": "Mo 46%, O 28%, La 25%"}, {"frequency_cm-1": 103, "symmetry": "Ag", "relative_intensity": null, "raman_active": true, "kinetic_energy": "O 41%, La 34%, Mo 25%"}, {"frequency_cm-1": 107, "symmetry": "Bg", "relative_intensity": null, "raman_active": true, "kinetic_energy": "La 68%, Mo 23%"}, {"frequency_cm-1": 107, "symmetry": "Bu (⊥ b)", "relative_intensity": 0, "raman_active": false, "kinetic_energy": "O 57%, Mo 40%", "motion": "turns Mo₂O₇ groups"}, {"frequency_cm-1": 123, "symmetry": "Bg", "relative_intensity": null, "raman_active": true, "kinetic_energy": "O 46%, Mo 33%, La 21%"}, {"frequency_cm-1": 130, "symmetry": "Au (∥ b)", "relative_intensity": 2, "raman_active": false, "kinetic_energy": "O 59%, La 28%"}, {"frequency_cm-1": 143, "symmetry": "Bu (⊥ b)", "relative_intensity": 2, "raman_active": false, "kinetic_energy": "La 48%, O 36%, Mo 16%"}, {"frequency_cm-1": 161, "symmetry": "Bg", "relative_intensity": null, "raman_active": true, "kinetic_energy": "O 95%", "motion": "turns Mo₂O₇ groups"}, {"frequency_cm-1": 161, "symmetry": "Ag", "relative_intensity": null, "raman_active": true, "kinetic_energy": "O 41%, La 32%, Mo 27%"}, {"frequency_cm-1": 173, "symmetry": "Au (∥ b)", "relative_intensity": 6, "raman_active": false, "kinetic_energy": "O 51%, La 36%"}, {"frequency_cm-1": 175, "symmetry": "Bu (⊥ b)", "relative_intensity": 18, "raman_active": false, "kinetic_energy": "O 85%", "motion": "bends Mo₂O₇ groups"}, {"frequency_cm-1": 182, "symmetry": "Ag", "relative_intensity": null, "raman_active": true, "kinetic_energy": "O 94%", "motion": "bends Mo₂O₇ groups"}, {"frequency_cm-1": 188, "symmetry": "Bg", "relative_intensity": null, "raman_active": true, "kinetic_energy": "O 76%, Mo 24%", "motion": "bends Mo₂O₇ groups"}, {"frequency_cm-1": 188, "symmetry": "Bu (⊥ b)", "relative_intensity": 2, "raman_active": false, "kinetic_energy": "O 72%, Mo 25%"}, {"frequency_cm-1": 207, "symmetry": "Au (∥ b)", "relative_intensity": 0, "raman_active": false, "kinetic_energy": "O 59%, Mo 41%", "motion": "bends Mo₂O₇ groups"}, {"frequency_cm-1": 213, "symmetry": "Bg", "relative_intensity": null, "raman_active": true, "kinetic_energy": "O 61%, Mo 39%", "motion": "shifts Mo₂O₇ groups"}, {"frequency_cm-1": 213, "symmetry": "Ag", "relative_intensity": null, "raman_active": true, "kinetic_energy": "O 69%, Mo 30%", "motion": "bends Mo₂O₇ groups"}, {"frequency_cm-1": 226, "symmetry": "Bu (⊥ b)", "relative_intensity": 5, "raman_active": false, "kinetic_energy": "O 84%"}, {"frequency_cm-1": 229, "symmetry": "Ag", "relative_intensity": null, "raman_active": true, "kinetic_energy": "O 56%, Mo 39%", "motion": "bends Mo₂O₇ groups"}, {"frequency_cm-1": 237, "symmetry": "Au (∥ b)", "relative_intensity": 0, "raman_active": false, "kinetic_energy": "O 95%", "motion": "bends Mo₂O₇ groups"}, {"frequency_cm-1": 277, "symmetry": "Bg", "relative_intensity": null, "raman_active": true, "kinetic_energy": "O 78%, Mo 21%", "motion": "bends Mo₂O₇ groups"}, {"frequency_cm-1": 293, "symmetry": "Bg", "relative_intensity": null, "raman_active": true, "kinetic_energy": "O 88%", "motion": "bends Mo₂O₇ groups"}, {"frequency_cm-1": 293, "symmetry": "Bu (⊥ b)", "relative_intensity": 2, "raman_active": false, "kinetic_energy": "O 94%", "motion": "bends Mo₂O₇ groups"}, {"frequency_cm-1": 293, "symmetry": "Ag", "relative_intensity": null, "raman_active": true, "kinetic_energy": "O 93%", "motion": "bends Mo₂O₇ groups"}, {"frequency_cm-1": 303, "symmetry": "Au (∥ b)", "relative_intensity": 3, "raman_active": false, "kinetic_energy": "O 75%, Mo 23%", "motion": "bends Mo₂O₇ groups"}, {"frequency_cm-1": 334, "symmetry": "Bg", "relative_intensity": null, "raman_active": true, "kinetic_energy": "O 78%, Mo 20%", "motion": "bends Mo₂O₇ groups"}, {"frequency_cm-1": 335, "symmetry": "Bu (⊥ b)", "relative_intensity": 1, "raman_active": false, "kinetic_energy": "O 92%", "motion": "bends Mo₂O₇ groups"}, {"frequency_cm-1": 339, "symmetry": "Au (∥ b)", "relative_intensity": 0, "raman_active": false, "kinetic_energy": "O 90%", "motion": "bends Mo₂O₇ groups"}, {"frequency_cm-1": 346, "symmetry": "Au (∥ b)", "relative_intensity": 0, "raman_active": false, "kinetic_energy": "O 79%, Mo 21%", "motion": "bends Mo₂O₇ groups"}, {"frequency_cm-1": 354, "symmetry": "Ag", "relative_intensity": null, "raman_active": true, "kinetic_energy": "O 71%, Mo 28%", "motion": "bends Mo₂O₇ groups"}, {"frequency_cm-1": 355, "symmetry": "Bu (⊥ b)", "relative_intensity": 4, "raman_active": false, "kinetic_energy": "O 81%, Mo 17%", "motion": "bends Mo₂O₇ groups"}, {"frequency_cm-1": 366, "symmetry": "Ag", "relative_intensity": null, "raman_active": true, "kinetic_energy": "O 72%, Mo 28%", "motion": "bends Mo₂O₇ groups"}, {"frequency_cm-1": 374, "symmetry": "Bg", "relative_intensity": null, "raman_active": true, "kinetic_energy": "O 68%, Mo 28%", "motion": "bends Mo₂O₇ groups"}, {"frequency_cm-1": 388, "symmetry": "Bg", "relative_intensity": null, "raman_active": true, "kinetic_energy": "F 87%", "motion": "stretches La–F"}, {"frequency_cm-1": 388, "symmetry": "Bu (⊥ b)", "relative_intensity": 12, "raman_active": false, "kinetic_energy": "F 87%", "motion": "stretches La–F"}, {"frequency_cm-1": 406, "symmetry": "Bu (⊥ b)", "relative_intensity": 6, "raman_active": false, "kinetic_energy": "O 83%, Mo 16%", "motion": "bends Mo₂O₇ groups"}, {"frequency_cm-1": 418, "symmetry": "Au (∥ b)", "relative_intensity": 0, "raman_active": false, "kinetic_energy": "O 97%", "motion": "bends Mo₂O₇ groups"}, {"frequency_cm-1": 421, "symmetry": "Ag", "relative_intensity": null, "raman_active": true, "kinetic_energy": "O 72%, Mo 28%", "motion": "stretches Mo–O"}, {"frequency_cm-1": 484, "symmetry": "Bg", "relative_intensity": null, "raman_active": true, "kinetic_energy": "O 99%", "motion": "bends Mo₂O₇ groups"}, {"frequency_cm-1": 490, "symmetry": "Au (∥ b)", "relative_intensity": 20, "raman_active": false, "kinetic_energy": "O 70%, Mo 30%", "motion": "stretches Mo–O symmetrically"}, {"frequency_cm-1": 498, "symmetry": "Ag", "relative_intensity": null, "raman_active": true, "kinetic_energy": "O 99%", "motion": "bends Mo₂O₇ groups"}, {"frequency_cm-1": 527, "symmetry": "Bu (⊥ b)", "relative_intensity": 100, "raman_active": false, "kinetic_energy": "O 82%, Mo 17%", "motion": "stretches Mo–O antisymmetrically"}, {"frequency_cm-1": 684, "symmetry": "Bg", "relative_intensity": null, "raman_active": true, "kinetic_energy": "O 93%", "motion": "stretches Mo–O"}, {"frequency_cm-1": 709, "symmetry": "Ag", "relative_intensity": null, "raman_active": true, "kinetic_energy": "O 91%", "motion": "stretches Mo–O antisymmetrically"}, {"frequency_cm-1": 718, "symmetry": "Bg", "relative_intensity": null, "raman_active": true, "kinetic_energy": "O 90%", "motion": "stretches Mo–O antisymmetrically"}, {"frequency_cm-1": 744, "symmetry": "Bu (⊥ b)", "relative_intensity": 5, "raman_active": false, "kinetic_energy": "O 89%", "motion": "stretches Mo–O antisymmetrically"}, {"frequency_cm-1": 802, "symmetry": "Au (∥ b)", "relative_intensity": 0, "raman_active": false, "kinetic_energy": "O 86%", "motion": "stretches Mo–O"}, {"frequency_cm-1": 866, "symmetry": "Bu (⊥ b)", "relative_intensity": 20, "raman_active": false, "kinetic_energy": "O 88%", "motion": "stretches Mo–O antisymmetrically"}, {"frequency_cm-1": 881, "symmetry": "Au (∥ b)", "relative_intensity": 37, "raman_active": false, "kinetic_energy": "O 86%", "motion": "stretches Mo–O antisymmetrically"}, {"frequency_cm-1": 889, "symmetry": "Bg", "relative_intensity": null, "raman_active": true, "kinetic_energy": "O 85%, Mo 15%", "motion": "stretches Mo–O antisymmetrically"}, {"frequency_cm-1": 898, "symmetry": "Ag", "relative_intensity": null, "raman_active": true, "kinetic_energy": "O 85%", "motion": "stretches Mo–O antisymmetrically"}, {"frequency_cm-1": 953, "symmetry": "Bu (⊥ b)", "relative_intensity": 18, "raman_active": false, "kinetic_energy": "O 91%", "motion": "stretches Mo–O"}, {"frequency_cm-1": 956, "symmetry": "Au (∥ b)", "relative_intensity": 3, "raman_active": false, "kinetic_energy": "O 90%", "motion": "stretches Mo–O"}, {"frequency_cm-1": 964, "symmetry": "Bg", "relative_intensity": null, "raman_active": true, "kinetic_energy": "O 90%", "motion": "stretches Mo–O"}, {"frequency_cm-1": 967, "symmetry": "Ag", "relative_intensity": null, "raman_active": true, "kinetic_energy": "O 89%", "motion": "stretches Mo–O"}]}, "structure": {"cell": {"a": 4.573, "b": 6.913, "c": 11.458, "beta": 90.78}, "sites": [["La", "2e", 0, 0.1849, 0.25], ["Mo", "4g", 0.1067, 0.3465, 0.5965], ["O", "2e", 0, 0.5562, 0.25], ["O", "4g", 0.0033, 0.3578, 0.4375], ["O", "4g", 0.0199, 0.106, 0.6252], ["O", "4g", 0.4774, 0.3561, 0.6002], ["F", "2f", 0.5, 0.1943, 0.25]], "relaxed_in": "r²SCAN", "starting_structure": "a guess, made by putting other elements into another crystal's structure, and relaxing or resizing it with learned potentials"}, "ground_state": {"method": "r²SCAN", "program": "dft", "energy_above_hull_meV_per_atom": 30, "magnetic_order": "none"}, "notes_on_the_results": {"notes": ["The Born charges, as means over directions and each element's atoms, are 4.77 for La, 5.17 for Mo, −1.95 for O and −1.47 for F. A line's dipole needn't follow from the mean Born charges, since their principal values run from 4.00 to 7.08 for Mo, from −5.53 to −0.40 for O and from −2.87 to −0.71 for F."]}, "run_times": {"this_property": ["r²SCAN DFPT Γ-point phonons, permittivity and Born charges with their ground state (22 atoms, 30 k-points, further k-points of its own for the field's response): 42 s on 16 vCPUs (AMD EPYC)."]}}